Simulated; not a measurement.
{"property": "how strain changes a point defect's energies", "host": "monoclinic HfO2", "formula": "HfO2", "defect": "Al on a site of Hf paired with Ta on a site of Hf", "symbol": "Al_Hf–Ta_Hf", "method": "Plane-wave PAW DFT, in a supercell of 144 sites with one k-point away from Γ, Gaussian smearing of 0.01 eV and no symmetry, at 0 K and without vibrations, dispersion or spin–orbit coupling. Each charge starts from its own lowest site, structure and spin, which a search of many sites, rebonded shapes and random moves had found in r²SCAN and HSE06, without strain and with an older build. HSE06 relaxed the atoms to 0.005 eV/Å without strain, and to 0.01 at each strain of the series. DD-r²SCAN and r²SCAN each moved the atoms again, without strain. Each method has its own lattice and elastic constants, and its cutoff's middle is 510 eV in HSE06, 570 eV in DD-r²SCAN and 570 eV in r²SCAN. DD-r²SCAN is a dielectric-dependent global hybrid on r²SCAN, whose 22.0% of exact exchange is the inverse of r²SCAN's optical permittivity. Each relaxed cell was searched for lower electronic states, with an open shell's net spin held. A strained one starts from the unstrained structure and magnetic order, so another form may come lower under strain. Dipoles come from the stress less the perfect supercell's, averaged over the defect's own symmetry. Charged formation energies have Kumagai and Oba's correction, with r²SCAN's static permittivity and its slope in the strain. Their dipoles take the band edge's own slope, in place of the program's estimated offset.", "known_error": "Against measurements, and as a share of their mean size, HSE06 missed the volumes of 12 dopants in Si, Ge, GaAs and diamond by 20% on average, the pressure shifts of 16 levels in Si, Ge, GaAs and InP by 19%, and the traceless dipoles of 6 defects in Si and diamond by 26%, with every clear sign right. Most of those levels' shifts are largely the band's own. No other host was checked, and so no oxide or nitride.", "definitions": "Strain and stress are positive in tension. The conventional cell's a lies along x and its b in the plane of x and y, and tensors are listed as xx, yy, zz, yz, xz and xy. The elastic dipole is minus the formation energy's slope in the strain, with the atoms' chemical potentials fixed. The relaxation volume is that energy's slope in the pressure, where 1 Å³ is 6.24 meV/GPa. It's the crystal's change of volume at a fixed number of sites. An atom's listed neighbours are only its nearest, and may leave out bonds that are over about a tenth longer. A charged defect's values depend on where its electrons go, and have the Fermi level tied to the valence band's top unless they name the conduction band. Where a strain splits either edge, dipoles and slopes take its mean, while the series takes the highest valence state and the lowest conduction one. Under biaxial strain the crystal is a film on the named plane with a free face, and under uniaxial stress a bar along the named direction with free sides, both by linear elasticity. The values hold only for the printed form and its copies under the host's symmetry. Any form on an unlike site or along an unlike bond wasn't strained, though it can lie close in energy and have slopes of the other sign.", "notes": ["At the charge -2: In the search this pair lay above its separated parts at every Fermi level, so it isn't bound, and would last only while they can't move.", "By the search it can also take the charge +1 and +2, at which it wasn't strained.", "All the methods share a supercell and k-point that needn't have the host's symmetry. Where an unpaired electron has nearly equal orbitals to choose from, that can pick one or turn the dipole."], "host_crystal": {"space_group": "P2_1/c", "a_b_c_Å": {"HSE06": [5.127, 5.174, 5.302], "DD-r²SCAN": [5.102, 5.164, 5.274], "r²SCAN": [5.113, 5.182, 5.295]}, "β_in_HSE06_degrees": 99.6, "volume_per_atom_Å3": {"HSE06": 11.56, "DD-r²SCAN": 11.42, "r²SCAN": 11.53}, "bulk_modulus_GPa": {"HSE06": 209, "DD-r²SCAN": 202, "r²SCAN": 195}, "elastic_constants_in_HSE06_GPa": {"C11": 358, "C12": 180, "C13": 107, "C15": 45, "C22": 421, "C23": 174, "C25": -9, "C33": 305, "C35": 2, "C44": 97, "C46": -11, "C55": 101, "C66": 141}, "band_gap_eV": {"HSE06": 5.72, "DD-r²SCAN": 6.59, "r²SCAN": 4.59}, "gap_under_pressure_meV_per_GPa": {"HSE06": 0.4, "DD-r²SCAN": 7.8, "r²SCAN": 5.4}, "dipole_to_add_per_unit_charge_for_the_conduction_band_in_HSE06_eV": [0.9, 1.7, -2.1, 0.0, -2.7, 0.0]}, "states": [{"charge": 0, "net_spin_μB": 0, "structure_in_HSE06": {"point_group_within_0.1_Å": "1", "in_words": "One Al has 6 O at 1.85 to 2.08 Å, and lies 0.25 Å from a site of Hf, which in the perfect crystal has 7 neighbours at a mean 2.15 Å. One Ta has 7 O at 1.94 to 2.27 Å, and lies on a site of Hf, which in the perfect crystal has 7 neighbours at a mean 2.15 Å. The host's other largest moves are O by 0.36 Å.", "nearest_atoms_Å": ["Al -0.15 -1.09 1.40", "Ta 0.15 1.10 -1.40", "O 1.42 -2.08 1.51", "O 0.51 -0.33 3.03", "O 1.34 -0.25 -2.13", "O -1.49 0.30 -0.70", "O 1.77 2.23 -1.10", "O 0.77 0.42 0.42", "O -0.92 -2.23 -0.11", "O -1.73 0.04 2.04", "O -1.29 -2.51 2.42", "O -0.46 2.57 -2.75", "O -0.89 0.13 -3.09", "O -0.88 2.72 -0.21"]}, "Bader_charges_and_volumes_in_HSE06": "Al +2.59 e and 3.6 Å³; Ta +3.09 e and 9.0 Å³; the perfect host's Hf +2.77 e and 9.8 Å³; the perfect host's O -1.39 e and 12.5 Å³", "elastic_dipole_eV": {"HSE06": [-13.1, -17.7, -6.9, -0.2, 1.2, -2.9], "DD-r²SCAN": [-13.0, -19.0, -6.2, -0.3, 1.1, -3.1], "r²SCAN": [-11.9, -17.6, -5.5, -0.2, 1.2, -3.1]}, "relaxation_volume_Å3": {"HSE06": -8.4, "DD-r²SCAN": -7.9, "r²SCAN": -7.6}, "slopes_of_the_formation_energy": {"meV_per_%_of_biaxial_strain": {"(0 0 1)": {"HSE06": 250, "DD-r²SCAN": 265, "r²SCAN": 245}}, "meV_per_%_of_strain_under_uniaxial_stress": {"[1 0 0]": {"HSE06": 61, "DD-r²SCAN": 55, "r²SCAN": 51}}}}, {"charge": -1, "net_spin_μB": 1, "structure_in_HSE06": {"point_group_within_0.04_Å": "1", "in_words": "One Al has 3 O at 1.85 to 1.93 Å and 3 O at 2.09 to 2.10 Å, and lies 0.26 Å from a site of Hf, which in the perfect crystal has 7 neighbours at a mean 2.15 Å. One Ta has 7 O at 2.02 to 2.23 Å, and lies on a site of Hf, which in the perfect crystal has 7 neighbours at a mean 2.15 Å. The host's other largest moves are O by 0.37 Å. The largest moments, in μB, are 0.67 on Ta.", "nearest_atoms_Å": ["Al 0.94 0.14 1.62", "Ta -0.95 -0.14 -1.62", "O 2.48 -0.88 1.75", "O 1.85 1.58 0.70", "O 1.56 0.87 3.29", "O -0.59 1.45 -0.42", "O -2.10 -1.64 -0.90", "O -2.67 0.94 -1.94", "O 0.17 -1.04 0.08", "O -0.67 1.28 2.30", "O -0.22 -1.28 2.63", "O -1.70 -0.83 -3.48", "O 0.57 -1.29 -2.58", "O 0.11 1.32 -2.90"]}, "Bader_charges_and_volumes_in_HSE06": "Al +2.59 e and 3.6 Å³; Ta +2.69 e and 10.4 Å³", "elastic_dipole_eV": {"HSE06": [-7.5, -17.6, -5.2, -1.0, 0.9, -6.7], "DD-r²SCAN": [-6.6, -18.6, -2.9, -1.1, 0.6, -6.9], "r²SCAN": [-6.3, -17.9, -3.0, -1.0, 0.5, -6.9]}, "relaxation_volume_Å3": {"HSE06": -6.0, "DD-r²SCAN": -4.3, "r²SCAN": -4.5}, "relaxation_volume_with_the_Fermi_level_at_the_conduction_band_Å3": {"HSE06": -6.1, "DD-r²SCAN": -5.5, "r²SCAN": -5.4}, "slopes_of_the_formation_energy": {"meV_per_%_of_biaxial_strain": {"(0 0 1)": {"HSE06": 206, "DD-r²SCAN": 225, "r²SCAN": 215}}, "meV_per_%_of_strain_under_uniaxial_stress": {"[1 0 0]": {"HSE06": 5, "DD-r²SCAN": -9, "r²SCAN": -8}}}}, {"charge": -2, "net_spin_μB": 2, "structure_in_HSE06": {"point_group_within_0.04_Å": "1", "in_words": "One Al has 5 O at 1.86 to 2.06 Å, and lies 0.30 Å from a site of Hf, which in the perfect crystal has 7 neighbours at a mean 2.15 Å. One Ta has 7 O at 2.10 to 2.27 Å, and lies on a site of Hf, which in the perfect crystal has 7 neighbours at a mean 2.15 Å. The largest moments, in μB, are 1.30 on Ta.", "nearest_atoms_Å": ["Al 1.36 0.18 -0.94", "Ta -1.36 -0.18 0.94", "O 2.91 -0.83 -0.88", "O 2.00 0.91 0.69", "O 2.26 1.63 -1.89", "O 0.29 -1.23 -0.06", "O -0.25 1.30 -0.31", "O -2.21 -0.85 -0.87", "O -3.15 0.94 0.70", "O -2.67 -1.66 1.75", "O -0.83 1.35 2.44", "O -0.29 -1.22 2.64"]}, "Bader_charges_and_volumes_in_HSE06": "Al +2.58 e and 3.6 Å³; Ta +2.27 e and 12.3 Å³", "elastic_dipole_eV": {"HSE06": [0.4, -15.3, -3.9, 0.2, -0.4, -3.7], "DD-r²SCAN": [2.7, -15.8, -0.2, 0.1, -0.7, -3.6], "r²SCAN": [1.6, -15.7, -1.1, -0.1, -1.2, -4.1]}, "relaxation_volume_Å3": {"HSE06": -2.7, "DD-r²SCAN": 0.3, "r²SCAN": -0.5}, "relaxation_volume_with_the_Fermi_level_at_the_conduction_band_Å3": {"HSE06": -2.8, "DD-r²SCAN": -2.2, "r²SCAN": -2.3}, "slopes_of_the_formation_energy": {"meV_per_%_of_biaxial_strain": {"(0 0 1)": {"HSE06": 112, "DD-r²SCAN": 127, "r²SCAN": 127}}, "meV_per_%_of_strain_under_uniaxial_stress": {"[1 0 0]": {"HSE06": -69, "DD-r²SCAN": -94, "r²SCAN": -85}}}}], "levels": [{"transition": "(0/-1)", "notes": ["These charges' lowest forms are different centres, on unlike sites, along unlike axes or with their parts exchanged. So this level and its shifts hold only if the defect can move from one to the other."], "above_the_valence_band_eV": {"HSE06": 4.86, "DD-r²SCAN": 5.3, "r²SCAN": 4.13}, "growth_of_its_distance_from_the_valence_band_meV_per_GPa": {"HSE06": 15, "DD-r²SCAN": 23, "r²SCAN": 19}, "growth_of_its_distance_from_the_conduction_band_meV_per_GPa": {"HSE06": -14, "DD-r²SCAN": -15, "r²SCAN": -14}}, {"transition": "(-1/-2)", "notes": ["These charges' lowest forms are different centres, on unlike sites, along unlike axes or with their parts exchanged. So this level and its shifts hold only if the defect can move from one to the other."], "above_the_valence_band_eV": {"HSE06": 5.37, "DD-r²SCAN": 5.83, "r²SCAN": 4.56}, "growth_of_its_distance_from_the_valence_band_meV_per_GPa": {"HSE06": 21, "DD-r²SCAN": 29, "r²SCAN": 25}, "growth_of_its_distance_from_the_conduction_band_meV_per_GPa": {"HSE06": -20, "DD-r²SCAN": -21, "r²SCAN": -19}}], "agreement_of_the_methods": "Each of the defect's volumes and slopes has 3 methods. Of the 15 that aren't close to zero, they differ on the sign of 2 (the uniaxial slope for the charge -1 on [1 0 0] and the volume of the charge -2), and their range is a median 17% of the largest size. They agree on the order of the charges' volumes.", "series_in_HSE06": {"hydrostatic_pressure": {"volume_change_%": [-1.5, 0.0, 1.5], "pressure_GPa": [3.05, 0.0, -3.16], "band_gap_eV": [5.732, 5.718, 5.723], "charge_0": {"change_in_formation_energy_meV": [-161, 0, 163], "mean_distance_from_Al_to_its_5_nearest_O_Å": [1.972, 1.977, 1.981], "mean_distance_from_Ta_to_its_5_nearest_O_Å": [2.002, 2.004, 2.006]}, "charge_-1": {"change_in_formation_energy_meV": [-105, 0, 127], "mean_distance_from_Al_to_its_3_nearest_O_Å": [1.897, 1.902, 1.908], "mean_distance_from_Ta_to_its_7_nearest_O_Å": [2.105, 2.114, 2.125]}, "charge_-2": {"change_in_formation_energy_meV": [-30, 0, 71], "mean_distance_from_Al_to_its_5_nearest_O_Å": [1.942, 1.947, 1.949], "mean_distance_from_Ta_to_its_7_nearest_O_Å": [2.169, 2.18, 2.193]}, "(0/-1)_between_different_centres_above_the_valence_band_eV": [4.913, 4.857, 4.822], "(-1/-2)_between_different_centres_above_the_valence_band_eV": [5.448, 5.373, 5.317]}, "biaxial_strain_on_(0 0 1)": {"strain_%": [-2.0, -1.0, 0.0, 1.0, 2.0], "stress_GPa": [-8.91, -4.41, 0.0, 4.24, 8.28], "volume_change_per_unit_strain": 1.08, "band_gap_eV": [5.882, 5.782, 5.718, 5.67, 5.63], "rise_of_the_valence_top_beyond_its_mean_slope_meV": [-37, -8, 0, -7, -28], "charge_0": {"change_in_formation_energy_meV": [-556, -265, 0, 233, 429], "mean_distance_from_Al_to_its_5_nearest_O_Å": [1.951, 1.965, 1.977, 1.989, 2.015], "mean_distance_from_Ta_to_its_5_nearest_O_Å": [1.989, 1.997, 2.004, 2.01, 2.015]}, "charge_-1": {"change_in_formation_energy_meV": [-436, -214, 0, 198, 373], "mean_distance_from_Al_to_its_3_nearest_O_Å": [1.889, 1.895, 1.902, 1.909, 1.913], "mean_distance_from_Ta_to_its_7_nearest_O_Å": [2.1, 2.107, 2.114, 2.122, 2.13]}, "charge_-2": {"change_in_formation_energy_meV": [-247, -122, 0, 106, 200], "mean_distance_from_Al_to_its_5_nearest_O_Å": [1.926, 1.937, 1.947, 1.959, 1.973], "mean_distance_from_Ta_to_its_7_nearest_O_Å": [2.16, 2.17, 2.18, 2.19, 2.2]}, "(0/-1)_between_different_centres_above_the_valence_band_eV": [4.977, 4.908, 4.857, 4.822, 4.801], "(-1/-2)_between_different_centres_above_the_valence_band_eV": [5.563, 5.466, 5.373, 5.282, 5.2]}, "uniaxial_stress_along_[1 0 0]": {"strain_%": [-1.0, 0.0, 1.0], "stress_GPa": [-2.48, 0.0, 2.59], "volume_change_per_unit_strain": 0.49, "band_gap_eV": [5.737, 5.718, 5.7], "charge_0": {"change_in_formation_energy_meV": [-58, 0, 62], "mean_distance_from_Al_to_its_5_nearest_O_Å": [1.974, 1.977, 1.981], "mean_distance_from_Ta_to_its_5_nearest_O_Å": [2.002, 2.004, 2.006]}, "charge_-1": {"change_in_formation_energy_meV": [-2, 0, 8], "mean_distance_from_Al_to_its_3_nearest_O_Å": [1.901, 1.902, 1.903], "mean_distance_from_Ta_to_its_7_nearest_O_Å": [2.112, 2.114, 2.117]}, "charge_-2": {"change_in_formation_energy_meV": [73, 0, -64], "mean_distance_from_Al_to_its_5_nearest_O_Å": [1.939, 1.947, 1.956], "mean_distance_from_Ta_to_its_7_nearest_O_Å": [2.177, 2.18, 2.184]}, "(0/-1)_between_different_centres_above_the_valence_band_eV": [4.914, 4.857, 4.803], "(-1/-2)_between_different_centres_above_the_valence_band_eV": [5.448, 5.373, 5.301]}}, "run_times": ["HSE06 relaxation and search for lower states of the perfect supercell, in the DFT code (144 atoms): 42 s on one H200.", "HSE06 relaxation and search for lower states, in the DFT code, 3 runs (144 atoms): 44 to 64 s each on one H100.", "HSE06 relaxations and searches for lower states under strain of the perfect supercell, in the DFT code, 2 runs (144 atoms): 76 to 92 s each on one H200.", "HSE06 relaxations and searches for lower states under strain of the perfect supercell, in the DFT code (144 atoms): 138 s on one H100.", "HSE06 relaxations and searches for lower states under strain, in the DFT code, 3 runs (144 atoms): 287 to 351 s each on one H100.", "DD-r²SCAN relaxation and search for lower states of the perfect supercell, in the DFT code (144 atoms): 56 s on one H200.", "DD-r²SCAN relaxation and search for lower states, in the DFT code, 3 runs (144 atoms): 57 to 74 s each on one H100.", "r²SCAN relaxation and search for lower states of the perfect supercell, in the DFT code (144 atoms): 178 s on 16 vCPUs (AMD EPYC).", "r²SCAN relaxation and search for lower states, in the DFT code, 3 runs (144 atoms): 295 to 417 s each on 16 vCPUs (AMD EPYC 9755)."]}